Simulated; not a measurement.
{"material": "F-43m ZnSe(100) on Immm K₂PtS₂(011)", "family": "junctions of semiconductors and insulators", "design": {"substrate": "K2PtS2", "film": "ZnSe", "fit": 1}, "method": "One abrupt interface between two stoichiometric slabs in vacuum, at 0 K, with the film strained to the substrate. Indices are on the axes of each space group's standard setting. Each crystal was relaxed beforehand in r²SCAN+rVV10 in VASP. The learned potential PET-MAD ranked its faces and endings, and with D3 chose the arrangement, and but for magnetic metals and some other magnets set the film's thinning and inner displacements and each slab's far face, which DFT holds as they are. r²SCAN+rVV10 in our DFT code (PAW, 480 eV, dipole correction) relaxed up to 6 Å on each side of the interface, and the same atoms of each slab alone, for up to three pairs of endings. The values are those of the pair with the highest work of separation less the cost of its two cuts, which is the potential's less what the bare slabs gain in DFT. Band edges are those of the unstrained bulk crystals in HSE06, plus any spin–orbit shift from r²SCAN in VASP, lined up by the atoms' potentials in each slab's middle, and followed to the interface along any field there.", "check_against_measurements": {"summary": "The valence offsets were compared with published measurements on 103 pairs, whatever face was measured, and the conduction offsets on 40, many of them derived from measured gaps. They were 0.91 and 0.93 eV off (root mean square). Half of the valence offsets were within 0.38 eV, but 19 missed by over 1 eV, and the worst by 3.9 eV. Sorted afterwards, those with a face that is said to be made neutral by a partly filled plane, or with a warning of a field, did no better than predicting no change, and those with a gap of over 6 eV were about 1.2 eV off. The work and the dipole are unchecked. About a fifth of the library was added after this comparison: most of its magnets, ordered alloys and semimetals, every crystal of over 24 atoms, and those with Pr, Nd or a noble gas.", "properties": {"valence offset": {"bar": "missed, with a mean error in a change of 0.92 eV, against a bar of 0.35 and 1.76 for predicting no change", "least_change_taken_as_resolved": "0.95 eV"}, "conduction offset": {"bar": "missed, with a mean error in a change of 0.70 eV, against a bar of 0.35 and 1.42 for predicting no change", "least_change_taken_as_resolved": "0.95 eV"}}}, "known_limit": "Our DFT code often warns that a k-mesh, which is shifted off Γ, lacks the crystal's symmetry. For 107 bulk crystals with that warning, the HSE06 gaps were within 0.1 eV of VASP's. Its effect on the slabs is untested.", "warnings": ["Nothing tests how far the two crystals would react in time, or whether this interface could be grown. Other faces, endings or oxygen contents can give very different values."], "caution": "Some of these results are doubtful; see the notes after them.", "substrate": {"formula": "K2PtS2", "space_group": "Immm", "lattice_lengths_A": [3.61, 7.057, 9.307], "face": "(011)", "cells_in_the_ending": 1, "outer_planes_before_relaxing": "K, S at 0.5 Å, Pt at 1.7 Å, S at 3.0 Å", "on_the_relaxed_bare_face": "each element's outermost atom lies at a depth of 0.0 Å for K, 0.3 Å for S and 1.6 Å for Pt", "hse06_gap_eV": 2.4, "r2scan_rvv10_gap_without_spin_orbit_coupling_eV": 1.49, "spin_orbit_coupling_included": true, "bare_ionisation_energy_eV": 3.67, "bare_electron_affinity_eV": 1.27}, "film": {"formula": "ZnSe", "space_group": "F-43m", "lattice_lengths_A": [5.645, 5.645, 5.645], "face": "(100)", "cells_in_the_ending": 2, "outer_planes_before_relaxing": "Zn, Se₂ at 1.4 Å, Zn₂ at 2.8 Å", "on_the_relaxed_bare_face": "each element's outermost atom lies at a depth of 0.0 Å for Zn and 0.1 Å for Se", "note": "The lattice lengths are the unstrained crystal's, and the bare levels the strained film's.", "hse06_gap_eV": 2.34, "r2scan_rvv10_gap_without_spin_orbit_coupling_eV": 1.87, "spin_orbit_coupling_included": true, "bare_ionisation_energy_eV": 5.83, "bare_electron_affinity_eV": 3.49}, "fit": "4 cells of ZnSe(100) on 3 of K₂PtS₂(011), with [01-1] along [31-1], in 63.3 Å² and 116 atoms; the film is strained by +3.5% and −4.1% in the plane and +0.6% along its normal", "values": {"valence_offset_eV": 0.32, "conduction_offset_eV": 0.26, "work_of_separation_J_per_m2": 0.78, "shortest_distance_across_A": 2.38, "interface_dipole_eV": 2.48, "alignment": "staggered (type II), with the lower conduction edge in K₂PtS₂ and the higher valence edge in ZnSe"}, "standard_errors": {}, "definitions": {"valence_offset_eV": "The film's valence edge less the substrate's.", "conduction_offset_eV": "The film's conduction edge less the substrate's.", "work_of_separation_J_per_m2": "The energy to part the interface into two relaxed slabs, with the film still strained.", "shortest_distance_across_A": "The shortest distance between an atom of the substrate and one of the film.", "interface_dipole_eV": "How far joining raises the film's levels against the substrate's, from where a common vacuum level puts them."}, "search": ["the learned potential PET-MAD, with D3's dispersion, relaxed 32 placings of 2 pairs of endings, and has a work of separation of 0.84 J/m² for this one", "K₂PtS₂ ends, before relaxing and in one cell of its face, in K, S at 0.5 Å, Pt at 1.7 Å, S at 3.0 Å", "ZnSe(100) is made neutral by a partly filled outer plane, and ends, before relaxing and in 2 cells of its face, in Zn, Se₂ at 1.4 Å, Zn₂ at 2.8 Å"], "other_endings": ["in the same DFT with ZnSe ending in Se, Zn₂ at 1.4 Å, Se₂ at 2.8 Å, which ranks 0.82 J/m² behind: valence offset −1.92 eV, conduction offset −1.98 eV, dipole +1.61 eV and work of separation 0.25 J/m², with a bare ionisation energy of 7.21 eV for ZnSe and Se–K nearest across (its joined cell's furthest atom, of Zn, moved 0.49 Å; less sure, for charge in r²SCAN's own bands)"], "bonding": "shortest distance across 2.38 Å (Zn–S, the film's atom first); contacts within 1.17 times their covalent radii and 0.7 Å of both atoms' shortest: Zn–S 3.2 per nm² at 2.38–2.40 Å, Se–K 7.9 per nm² at 3.11–3.68 Å", "structure": {"cell_A": [[-5.415, -5.84, 0.0], [5.415, -5.84, 0.0], [0.0, 0.0, 53.76]], "symbols": "K S Pt S K K S Pt S K K S Pt S K K S Pt S K K S Pt S K K S Pt S K K S Pt S K K S Pt S K K S Pt S K K S Pt S K K S Pt S K K S Pt S K Zn Se Se Zn Zn Se Se Zn Zn Se Se Zn Zn Se Se Zn Zn Se Se Zn Zn Se Se Zn Zn Se Se Zn Zn Se Se Zn Zn Se Se Zn Zn Se Se Zn Zn Se Se Zn Zn Se Se Zn Zn Se Se Zn Zn Se Se Zn", "substrate_atoms": 60, "positions_from_the_learned_potential_A": [[-1.81, -4.55, 6.83], [-0.0, -1.98, 7.19], [3.6, -6.94, 8.44], [-0.0, -0.17, 9.66], [-0.0, -3.36, 10.2], [3.61, -6.25, 12.32], [-1.81, -3.62, 12.82], [-0.0, -2.69, 14.05], [3.61, -7.6, 15.27], [-1.81, -4.97, 15.77], [-0.0, -1.98, 17.94], [0.0, -5.19, 18.45], [-1.81, -4.26, 19.67], [-0.0, -3.34, 20.89], [3.61, -6.54, 21.4], [-1.81, -3.58, 23.53], [0.03, -1.0, 24.01], [-0.0, -5.89, 25.35], [-1.85, -4.88, 26.48], [0.02, -2.28, 27.07], [1.8, -4.55, 6.83], [-1.81, -7.82, 7.19], [-3.62, -6.94, 8.44], [-1.81, -6.01, 9.66], [-1.81, -9.2, 10.2], [-3.61, -6.25, 12.32], [1.81, -3.62, 12.82], [-1.81, -8.53, 14.05], [-3.61, -7.6, 15.27], [1.81, -4.97, 15.77], [-1.81, -7.82, 17.94], [3.61, -5.19, 18.45], [1.81, -4.26, 19.67], [-1.81, -9.18, 20.89], [-3.61, -6.54, 21.4], [1.82, -3.6, 23.54], [-1.77, -6.8, 24.08], [3.62, -5.91, 25.19], [1.88, -4.99, 26.48], [-1.74, -8.29, 27.02], [-0.0, -10.39, 6.83], [1.8, -7.82, 7.19], [-0.01, -6.94, 8.44], [1.8, -6.01, 9.66], [1.8, -9.2, 10.2], [-0.0, -6.25, 12.32], [-0.0, -9.46, 12.82], [1.81, -8.53, 14.05], [0.0, -7.6, 15.27], [0.0, -10.81, 15.77], [1.81, -7.82, 17.94], [-3.61, -5.19, 18.45], [0.0, -10.1, 19.67], [1.81, -9.18, 20.89], [0.0, -6.54, 21.4], [-0.0, -9.44, 23.5], [1.74, -6.81, 24.04], [-3.62, -5.88, 25.25], [-0.03, -10.8, 26.38], [1.76, -8.19, 26.96], [0.01, -11.1, 46.93], [3.88, -6.88, 46.81], [1.55, -3.64, 46.81], [0.0, -8.18, 45.35], [2.71, -5.26, 45.32], [-1.33, -9.65, 43.9], [1.35, -6.72, 43.9], [0.01, -11.1, 42.48], [-2.7, -8.18, 42.48], [4.07, -6.72, 41.06], [1.36, -3.8, 41.06], [0.01, -8.18, 39.64], [2.72, -5.26, 39.64], [-1.34, -9.64, 38.22], [1.36, -6.72, 38.22], [0.01, -5.26, 36.8], [2.72, -8.18, 36.8], [4.07, -6.72, 35.38], [1.36, -3.8, 35.38], [0.01, -8.19, 33.96], [2.74, -5.25, 33.96], [-1.31, -9.67, 32.53], [1.39, -6.72, 32.57], [0.04, -5.21, 31.2], [2.67, -8.22, 31.1], [3.98, -6.78, 29.6], [1.2, -3.55, 29.79], [2.4, -5.27, 28.77], [0.01, -5.26, 46.93], [-1.53, -6.88, 46.81], [1.55, -9.48, 46.81], [0.0, -2.34, 45.35], [-2.7, -5.26, 45.32], [-1.33, -3.81, 43.9], [-4.07, -6.72, 43.9], [0.01, -5.26, 42.48], [2.72, -8.18, 42.48], [-1.34, -6.72, 41.06], [1.36, -9.64, 41.06], [0.01, -2.34, 39.64], [-2.7, -5.26, 39.64], [-1.34, -3.8, 38.22], [-4.05, -6.72, 38.22], [0.01, -11.1, 36.8], [-2.7, -8.18, 36.8], [-1.34, -6.72, 35.38], [1.36, -9.64, 35.38], [0.02, -2.34, 33.96], [-2.71, -5.26, 33.96], [-1.37, -3.78, 32.57], [-4.06, -6.71, 32.53], [-0.03, -11.17, 31.05], [-2.63, -8.14, 31.16], [-1.07, -6.85, 29.75], [1.32, -9.68, 29.66], [-2.4, -5.2, 28.75]], "relaxed_positions_A": [[-1.81, -4.55, 6.83], [-0.0, -1.98, 7.19], [3.6, -6.94, 8.44], [-0.0, -0.17, 9.66], [-0.0, -3.36, 10.2], [3.61, -6.25, 12.32], [-1.81, -3.62, 12.82], [0.0, -2.69, 14.05], [3.61, -7.6, 15.27], [-1.81, -4.97, 15.77], [0.0, -1.98, 17.94], [0.0, -5.19, 18.45], [-1.81, -4.26, 19.67], [0.0, -3.34, 20.89], [3.61, -6.54, 21.4], [-1.81, -3.57, 23.55], [0.04, -0.98, 24.01], [0.0, -5.88, 25.34], [-1.84, -4.87, 26.48], [0.02, -2.26, 27.07], [1.8, -4.55, 6.83], [-1.81, -7.82, 7.19], [-3.62, -6.94, 8.44], [-1.81, -6.01, 9.66], [-1.81, -9.2, 10.2], [-3.61, -6.25, 12.32], [1.81, -3.62, 12.82], [-1.81, -8.53, 14.05], [-3.61, -7.6, 15.27], [1.81, -4.97, 15.77], [-1.81, -7.82, 17.94], [3.61, -5.19, 18.45], [1.81, -4.26, 19.67], [-1.81, -9.18, 20.89], [-3.61, -6.54, 21.4], [1.82, -3.59, 23.55], [-1.77, -6.79, 24.09], [3.62, -5.91, 25.18], [1.89, -4.98, 26.48], [-1.76, -8.27, 27.04], [-0.0, -10.39, 6.83], [1.8, -7.82, 7.19], [-0.01, -6.94, 8.44], [1.8, -6.01, 9.66], [1.8, -9.2, 10.2], [0.0, -6.25, 12.32], [0.0, -9.46, 12.82], [1.81, -8.53, 14.05], [0.0, -7.6, 15.27], [0.0, -10.81, 15.77], [1.81, -7.82, 17.94], [-3.61, -5.19, 18.45], [0.0, -10.1, 19.67], [1.81, -9.18, 20.89], [0.0, -6.54, 21.4], [-0.01, -9.44, 23.52], [1.74, -6.82, 24.04], [-3.61, -5.86, 25.25], [-0.03, -10.79, 26.39], [1.77, -8.16, 26.99], [0.01, -11.1, 46.95], [3.88, -6.88, 46.82], [1.55, -3.64, 46.82], [0.0, -8.18, 45.37], [2.71, -5.26, 45.34], [-1.33, -9.65, 43.92], [1.34, -6.72, 43.92], [0.01, -11.1, 42.5], [-2.7, -8.18, 42.5], [4.07, -6.72, 41.08], [1.36, -3.8, 41.08], [0.01, -8.18, 39.66], [2.72, -5.26, 39.66], [-1.34, -9.64, 38.24], [1.36, -6.72, 38.24], [0.01, -5.26, 36.82], [2.72, -8.18, 36.82], [4.07, -6.72, 35.4], [1.36, -3.8, 35.4], [0.01, -8.19, 33.98], [2.73, -5.25, 33.99], [-1.32, -9.67, 32.54], [1.38, -6.72, 32.58], [0.04, -5.21, 31.22], [2.66, -8.22, 31.12], [3.97, -6.79, 29.6], [1.19, -3.54, 29.78], [2.39, -5.27, 28.8], [0.01, -5.26, 46.95], [-1.54, -6.88, 46.82], [1.55, -9.48, 46.82], [0.0, -2.34, 45.37], [-2.71, -5.26, 45.34], [-1.33, -3.81, 43.92], [-4.07, -6.72, 43.92], [0.01, -5.26, 42.5], [2.72, -8.18, 42.5], [-1.34, -6.72, 41.08], [1.36, -9.64, 41.08], [0.01, -2.34, 39.66], [-2.7, -5.26, 39.66], [-1.34, -3.8, 38.24], [-4.05, -6.72, 38.24], [0.01, -11.1, 36.82], [-2.7, -8.18, 36.82], [-1.34, -6.72, 35.4], [1.36, -9.64, 35.4], [0.01, -2.34, 33.98], [-2.72, -5.27, 33.98], [-1.38, -3.78, 32.58], [-4.06, -6.71, 32.54], [-0.04, -11.17, 31.07], [-2.63, -8.13, 31.18], [-1.06, -6.85, 29.75], [1.32, -9.68, 29.67], [-2.39, -5.19, 28.78]], "largest_force_eV_per_A": 0.03}, "notes_on_the_results": {"warnings": ["ZnSe's bare levels, and so the dipole, are those of its partly filled plane, and may be far from a real surface's. So may the line-up, where the crystals hardly bond.", "Alone, the slab of ZnSe has rearranged, moving an atom of Zn by 1.2 Å. Its bare levels are that slab's, and the work is measured against it."]}, "run_times": ["structure search with the learned potential PET-MAD and D3 (116 atoms): 211 s on 16 vCPUs (AMD EPYC).", "r²SCAN+rVV10 potentials and edges of a bulk crystal in our DFT code, 2 runs (2 to 5 atoms): 5 to 10 s each on 16 vCPUs (Intel Xeon).", "HSE06 band edges of a bulk crystal in our DFT code, 2 runs (2 to 5 atoms): 6 to 16 s each on 16 vCPUs (AMD EPYC, Intel Xeon).", "r²SCAN+rVV10 relaxation of a slab in our DFT code, 5 runs (56 to 116 atoms): 55 to 375 s each on 16 vCPUs (AMD EPYC, Intel Xeon).", "r²SCAN+rVV10 single point of a slab in our DFT code, 5 runs (56 to 116 atoms): 40 to 422 s each on 16 vCPUs (AMD EPYC, Intel Xeon)."]}